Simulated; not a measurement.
{"series": "Thermal ALD on NiAl(110) from Ni(CH2CHCH2)Cp", "what_changes": "the co-reactant", "about": "These values are gathered from the members' own records, and the series may have further members that aren't given here. A pair of members is compared in the methods that have both. The methods disagree on it if two put it in opposite orders, each by more than any stated margin, and it's otherwise too close to tell if one is within that margin. Signs are counted likewise. A percentage is null where the mean size is within the margin. Agreement between methods doesn't show that they're right.", "quantities": [{"quantity": "the lowest temperature at which the film grows, limited or not, in K", "methods_and_checks": ["Our own mean-field simulations of thermal ALD on one face of the film, every 25 °C from 50 to 650 °C, with rate constants from plane-wave DFT: rev-vdW-DF2's structures and vibrations, and each functional's single points. Doses are 10 Pa of the precursor for 2 s and 100 Pa of each co-reactant for 10 s. optB88-vdW is close kin to rev-vdW-DF2, and RPBE has no dispersion, which can give a molecule a false barrier to landing. The model has only the film's own surface and buries free carbon only where a quantity says so, so it can miss the decomposition that ends a real window. It assumes that by-products never return, so that an uphill cycle can run, that a dose of Si or B limits itself, and that just one layer of a compound film can react in a cycle, and mixes freely. It also assumes that H and a co-reactant's own species don't crowd the precursor's, though in DFT's layers they do. Many windows rest on that, so a note gives rev-vdW-DF2's value with shared crowding where it differs. Each cycle has its own list of steps, whose choice can change a carbon-bearing precursor's growth hundreds of times, and decide whether there is any. A full layer can jam, since a step's products need their whole size in it, which can give a false lack of growth. Growth can be very sensitive to those sizes: making one residue 7% smaller cut one cycle's a hundredfold, and giving fragments that differ only in H their own sizes, in place of one, moved some onsets by over 200 K, in several functionals alike. Growth counts as the film's where it's near its composition, the precursor doesn't go on depositing with its residues, and no one foreign solid stays favoured, with over one atom a nm² of its foreign elements on the face, through all the doses (in unlimited growth, the precursor's) of the last cycle, or of most of the last ones where they swing. One usually is after some dose, so a real film may be impure. Growth doesn't count as self-limited where a longer dose of the precursor, or of a co-reactant with Al or Zn, was found to raise the deposit steeply, to several layers. All four functionals put every checked deposition from a halide, a carbonyl or RuO4 too far uphill, by about half of its enthalpy's mean size, so a lack of growth, or etching, may be false even where they agree. This model missed our pass mark against published processes (70% of each outcome right, and temperatures within 50 K, better than guessing their median and 75% in order). So did an earlier version, whose cases guided its changes. It ran at its own doses, on flat faces, and is fitted to no case, but wasn't built blind to any. Growth counted, self-limited or not, at any temperature that the paper tried, unless one foreign solid stayed favoured. The figures are rev-vdW-DF2's. Its new cases are too few for a pass. Of 6 processes that grew the metal, it grew it in 3, but all of those are just old cases with one more dose. In 6 that grew an oxide or a nitride, it grew no metal, but nothing else either. For 7 precursors, its temperatures of decomposition were a mean 219 K from the published ones (42% of the absolute temperature; +162 K with its sign), or 120 K (23%; +40 K) if their carbon can become graphite, against 85 K for guessing their median. Many of the published ones are only upper bounds, and one is disputed. On the old cases, which are no test of the changes, it grew the metal in 19 of the 24 that did (RPBE in 4, and rev-vdW-DF2 in 2 if every adsorbate crowds every other), and wrongly in 3 of the 11 that didn't. It was off by 78 K (16%; +58 K) in 18 lowest reported temperatures of growth, against 47 K for guessing, and by 267 K (50%; +255 K) in 8 of decomposition, or 126 K (24%; +37 K) with graphite, against 86 K. Temperatures outside 50 to 650 °C count as those ends, and without graphite 9 of the 15 precursors didn't decompose below 650 °C. Most of the processes that grew the metal burn the ligands of Ru, Rh or Ir, and none confirms the model's growth from a chloride, or of a silicide or an aluminide. The model also missed our pass mark on published processes for Co, Cu, Ni, Pt, W and four nitrides, with no silicide or aluminide among them. They were listed beforehand, but the model was then changed after runs on closely related cycles, and a few weren't calculated. In rev-vdW-DF2 it grew the metal in 13 of 15 that did (7 if every adsorbate crowds every other, and 4 in RPBE), though two of those were only a Cu precursor's own decomposition. The count stayed at 13 until more of nitrogen's steps were added, which made it 14, but that came after these results had been seen, so the gain is no test. It grew the metal in just 2 of 12 more that had been set aside as poorer tests. It grew a conducting nitride in 2 of 10 that did, and only from 450 °C. Of 28 that gave an oxide, another nitride or nothing, it wrongly grew the conductor in 11 (4 with that crowding), and nothing in 14. With O₂ or O₃ as the only co-reactant, all 12 processes of Co, Cu, Ni and W really gave oxides, but it gave the metal in 7. It was off by a mean 122 K (23% of the absolute temperature; +89 K with its sign) in 11 lowest reported temperatures of growth, most of all on the nitrides, against 79 K for guessing their median. In 11 temperatures of decomposition, many only bounds and none on Cu or Ni, it was off by 264 K (51%; +264 K), or 135 K (26%; +84 K) with graphite, against 66 K. Those figures count as 650 °C the 2 that didn't grow below that, and the 7 that didn't decompose (1 with graphite)."], "members": [{"member": "Al(C2H5)3", "note": "None up to 923 K in rev-vdW-DF2, r²SCAN+rVV10, optB88-vdW and RPBE. The precursor's carbon has no sink in the model's main runs, so any that stays shuts the face, and limits the growth by assumption. A lack of deposition by the precursor alone, or a window's upper end, is therefore no sign that it's stable. In the other limit, if its carbon can also become graphite with no barrier, which may be too easy, the precursor alone first goes on depositing at 400 °C in rev-vdW-DF2. Only bare C atoms and chains become graphite, so any other fragments can jam the face, and delay that by over 100 K."}, {"member": "Al(CH3)2Cl and then H2", "note": "None up to 923 K in rev-vdW-DF2, r²SCAN+rVV10, optB88-vdW and RPBE. With shared crowding, 698 K. The precursor's carbon has no sink in the model's main runs, so any that stays shuts the face, and limits the growth by assumption. A lack of deposition by the precursor alone, or a window's upper end, is therefore no sign that it's stable. In the other limit, if its carbon can also become graphite with no barrier, which may be too easy, the precursor alone first goes on depositing at 400 °C in rev-vdW-DF2. Only bare C atoms and chains become graphite, so any other fragments can jam the face, and delay that by over 100 K."}, {"member": "Al(CH3)3", "note": "None up to 923 K in rev-vdW-DF2, r²SCAN+rVV10, optB88-vdW and RPBE. The precursor's carbon has no sink in the model's main runs, so any that stays shuts the face, and limits the growth by assumption. A lack of deposition by the precursor alone, or a window's upper end, is therefore no sign that it's stable. In the other limit, if its carbon can also become graphite with no barrier, which may be too easy, the precursor alone first goes on depositing at 400 °C in rev-vdW-DF2. Only bare C atoms and chains become graphite, so any other fragments can jam the face, and delay that by over 100 K."}, {"member": "Al(CH3)3 and then H2", "note": "None up to 923 K in rev-vdW-DF2, r²SCAN+rVV10, optB88-vdW and RPBE. The cycles already deposit from 448 K in r²SCAN+rVV10 (solid C), and only the favouring of that solid keeps this from counting. How much of it would form wasn't calculated. The precursor's carbon has no sink in the model's main runs, so any that stays shuts the face, and limits the growth by assumption. A lack of deposition by the precursor alone, or a window's upper end, is therefore no sign that it's stable. In the other limit, if its carbon can also become graphite with no barrier, which may be too easy, the precursor alone first goes on depositing at 400 °C in rev-vdW-DF2. Only bare C atoms and chains become graphite, so any other fragments can jam the face, and delay that by over 100 K."}, {"member": "Al(CH3CH(CH2)CH3)3", "note": "None up to 923 K in rev-vdW-DF2, r²SCAN+rVV10, optB88-vdW and RPBE. The precursor's carbon has no sink in the model's main runs, so any that stays shuts the face, and limits the growth by assumption. A lack of deposition by the precursor alone, or a window's upper end, is therefore no sign that it's stable. In the other limit, if its carbon can also become graphite with no barrier, which may be too easy, the precursor alone first goes on depositing at 400 °C in rev-vdW-DF2. Only bare C atoms and chains become graphite, so any other fragments can jam the face, and delay that by over 100 K."}, {"member": "Al(N(CH3)2)3 and then H2", "note": "None up to 923 K in rev-vdW-DF2, r²SCAN+rVV10, optB88-vdW and RPBE. The precursor's carbon has no sink in the model's main runs, so any that stays shuts the face, and limits the growth by assumption. A lack of deposition by the precursor alone, or a window's upper end, is therefore no sign that it's stable. In the other limit, if its carbon can also become graphite with no barrier, which may be too easy, the precursor alone first goes on depositing at 400 °C in rev-vdW-DF2. Only bare C atoms and chains become graphite, so any other fragments can jam the face, and delay that by over 100 K. Growth counts as self-limited at 525 to 600 °C in r²SCAN+rVV10, but may not be saturated, since at up to 100 K less the deposit rises steeply with a longer dose. At 200 °C in r²SCAN+rVV10 the cycles don't settle, but swing, and their mean is given. Such swings need the model's uniform layer, and may not be real."}, {"member": "AlCl3 and then H2", "note": "None up to 923 K in rev-vdW-DF2, optB88-vdW and RPBE. The precursor's carbon has no sink in the model's main runs, so any that stays shuts the face, and limits the growth by assumption. A lack of deposition by the precursor alone, or a window's upper end, is therefore no sign that it's stable. In the other limit, if its carbon can also become graphite with no barrier, which may be too easy, the precursor alone first goes on depositing at 400 °C in rev-vdW-DF2. Only bare C atoms and chains become graphite, so any other fragments can jam the face, and delay that by over 100 K.", "r²SCAN+rVV10": 548.0}, {"member": "AlH(CH3)2", "note": "None up to 923 K in rev-vdW-DF2, r²SCAN+rVV10, optB88-vdW and RPBE. The precursor's carbon has no sink in the model's main runs, so any that stays shuts the face, and limits the growth by assumption. A lack of deposition by the precursor alone, or a window's upper end, is therefore no sign that it's stable. In the other limit, if its carbon can also become graphite with no barrier, which may be too easy, the precursor alone first goes on depositing at 400 °C in rev-vdW-DF2. Only bare C atoms and chains become graphite, so any other fragments can jam the face, and delay that by over 100 K. Near or below the simulated amounts of Al(CH3)*, DFT's layers rebuild the face or react, so their saturation is unsure, and a real face may go on reacting."}, {"member": "AlH3(N(CH3)3)", "note": "None up to 923 K in rev-vdW-DF2, r²SCAN+rVV10, optB88-vdW and RPBE. In r²SCAN+rVV10 it may lie at a temperature above 673 K whose equations couldn't be integrated. The precursor's carbon has no sink in the model's main runs, so any that stays shuts the face, and limits the growth by assumption. A lack of deposition by the precursor alone, or a window's upper end, is therefore no sign that it's stable. In the other limit, if its carbon can also become graphite with no barrier, which may be too easy, the precursor alone first goes on depositing at 400 °C in rev-vdW-DF2. Only bare C atoms and chains become graphite, so any other fragments can jam the face, and delay that by over 100 K."}, {"member": "AlI3 and then H2", "note": "None up to 923 K in RPBE. With shared crowding, 648 K. The cycles already deposit from 523 K in rev-vdW-DF2 (solid C), and only the favouring of that solid keeps this from counting. How much of it would form wasn't calculated. At 350 °C rev-vdW-DF2 favours solid C after Ni(CH2CHCH2)Cp, by 0.77 eV an atom; and C after AlI3, by 0.74 eV an atom. The model keeps such atoms on top, for another dose to remove, so a real film may be less pure, or that solid. The precursor's carbon has no sink in the model's main runs, so any that stays shuts the face, and limits the growth by assumption. A lack of deposition by the precursor alone, or a window's upper end, is therefore no sign that it's stable. In the other limit, if its carbon can also become graphite with no barrier, which may be too easy, the precursor alone first goes on depositing at 400 °C in rev-vdW-DF2. Only bare C atoms and chains become graphite, so any other fragments can jam the face, and delay that by over 100 K.", "rev-vdW-DF2": 573.0, "r²SCAN+rVV10": 623.0, "optB88-vdW": 623.0}]}, {"quantity": "the width of the film's window of self-limited growth up to 400 °C, in K (25 for each temperature in it)", "methods_and_checks": ["Our own mean-field simulations of thermal ALD on one face of the film, every 25 °C from 50 to 650 °C, with rate constants from plane-wave DFT: rev-vdW-DF2's structures and vibrations, and each functional's single points. Doses are 10 Pa of the precursor for 2 s and 100 Pa of each co-reactant for 10 s. optB88-vdW is close kin to rev-vdW-DF2, and RPBE has no dispersion, which can give a molecule a false barrier to landing. The model has only the film's own surface and buries free carbon only where a quantity says so, so it can miss the decomposition that ends a real window. It assumes that by-products never return, so that an uphill cycle can run, that a dose of Si or B limits itself, and that just one layer of a compound film can react in a cycle, and mixes freely. It also assumes that H and a co-reactant's own species don't crowd the precursor's, though in DFT's layers they do. Many windows rest on that, so a note gives rev-vdW-DF2's value with shared crowding where it differs. Each cycle has its own list of steps, whose choice can change a carbon-bearing precursor's growth hundreds of times, and decide whether there is any. A full layer can jam, since a step's products need their whole size in it, which can give a false lack of growth. Growth can be very sensitive to those sizes: making one residue 7% smaller cut one cycle's a hundredfold, and giving fragments that differ only in H their own sizes, in place of one, moved some onsets by over 200 K, in several functionals alike. Growth counts as the film's where it's near its composition, the precursor doesn't go on depositing with its residues, and no one foreign solid stays favoured, with over one atom a nm² of its foreign elements on the face, through all the doses (in unlimited growth, the precursor's) of the last cycle, or of most of the last ones where they swing. One usually is after some dose, so a real film may be impure. Growth doesn't count as self-limited where a longer dose of the precursor, or of a co-reactant with Al or Zn, was found to raise the deposit steeply, to several layers. All four functionals put every checked deposition from a halide, a carbonyl or RuO4 too far uphill, by about half of its enthalpy's mean size, so a lack of growth, or etching, may be false even where they agree. This model missed our pass mark against published processes (70% of each outcome right, and temperatures within 50 K, better than guessing their median and 75% in order). So did an earlier version, whose cases guided its changes. It ran at its own doses, on flat faces, and is fitted to no case, but wasn't built blind to any. Growth counted, self-limited or not, at any temperature that the paper tried, unless one foreign solid stayed favoured. The figures are rev-vdW-DF2's. Its new cases are too few for a pass. Of 6 processes that grew the metal, it grew it in 3, but all of those are just old cases with one more dose. In 6 that grew an oxide or a nitride, it grew no metal, but nothing else either. For 7 precursors, its temperatures of decomposition were a mean 219 K from the published ones (42% of the absolute temperature; +162 K with its sign), or 120 K (23%; +40 K) if their carbon can become graphite, against 85 K for guessing their median. Many of the published ones are only upper bounds, and one is disputed. On the old cases, which are no test of the changes, it grew the metal in 19 of the 24 that did (RPBE in 4, and rev-vdW-DF2 in 2 if every adsorbate crowds every other), and wrongly in 3 of the 11 that didn't. It was off by 78 K (16%; +58 K) in 18 lowest reported temperatures of growth, against 47 K for guessing, and by 267 K (50%; +255 K) in 8 of decomposition, or 126 K (24%; +37 K) with graphite, against 86 K. Temperatures outside 50 to 650 °C count as those ends, and without graphite 9 of the 15 precursors didn't decompose below 650 °C. Most of the processes that grew the metal burn the ligands of Ru, Rh or Ir, and none confirms the model's growth from a chloride, or of a silicide or an aluminide. The model also missed our pass mark on published processes for Co, Cu, Ni, Pt, W and four nitrides, with no silicide or aluminide among them. They were listed beforehand, but the model was then changed after runs on closely related cycles, and a few weren't calculated. In rev-vdW-DF2 it grew the metal in 13 of 15 that did (7 if every adsorbate crowds every other, and 4 in RPBE), though two of those were only a Cu precursor's own decomposition. The count stayed at 13 until more of nitrogen's steps were added, which made it 14, but that came after these results had been seen, so the gain is no test. It grew the metal in just 2 of 12 more that had been set aside as poorer tests. It grew a conducting nitride in 2 of 10 that did, and only from 450 °C. Of 28 that gave an oxide, another nitride or nothing, it wrongly grew the conductor in 11 (4 with that crowding), and nothing in 14. With O₂ or O₃ as the only co-reactant, all 12 processes of Co, Cu, Ni and W really gave oxides, but it gave the metal in 7. It was off by a mean 122 K (23% of the absolute temperature; +89 K with its sign) in 11 lowest reported temperatures of growth, most of all on the nitrides, against 79 K for guessing their median. In 11 temperatures of decomposition, many only bounds and none on Cu or Ni, it was off by 264 K (51%; +264 K), or 135 K (26%; +84 K) with graphite, against 66 K. Those figures count as 650 °C the 2 that didn't grow below that, and the 7 that didn't decompose (1 with graphite)."], "members": [{"member": "Al(C2H5)3", "note": "The precursor's carbon has no sink in the model's main runs, so any that stays shuts the face, and limits the growth by assumption. A lack of deposition by the precursor alone, or a window's upper end, is therefore no sign that it's stable. In the other limit, if its carbon can also become graphite with no barrier, which may be too easy, the precursor alone first goes on depositing at 400 °C in rev-vdW-DF2. Only bare C atoms and chains become graphite, so any other fragments can jam the face, and delay that by over 100 K.", "rev-vdW-DF2": 0.0, "r²SCAN+rVV10": 0.0, "optB88-vdW": 0.0, "RPBE": 0.0}, {"member": "Al(CH3)2Cl and then H2", "note": "The precursor's carbon has no sink in the model's main runs, so any that stays shuts the face, and limits the growth by assumption. A lack of deposition by the precursor alone, or a window's upper end, is therefore no sign that it's stable. In the other limit, if its carbon can also become graphite with no barrier, which may be too easy, the precursor alone first goes on depositing at 400 °C in rev-vdW-DF2. Only bare C atoms and chains become graphite, so any other fragments can jam the face, and delay that by over 100 K.", "rev-vdW-DF2": 0.0, "r²SCAN+rVV10": 0.0, "optB88-vdW": 0.0, "RPBE": 0.0}, {"member": "Al(CH3)3", "note": "The precursor's carbon has no sink in the model's main runs, so any that stays shuts the face, and limits the growth by assumption. A lack of deposition by the precursor alone, or a window's upper end, is therefore no sign that it's stable. In the other limit, if its carbon can also become graphite with no barrier, which may be too easy, the precursor alone first goes on depositing at 400 °C in rev-vdW-DF2. Only bare C atoms and chains become graphite, so any other fragments can jam the face, and delay that by over 100 K.", "rev-vdW-DF2": 0.0, "r²SCAN+rVV10": 0.0, "optB88-vdW": 0.0, "RPBE": 0.0}, {"member": "Al(CH3)3 and then H2", "note": "The precursor's carbon has no sink in the model's main runs, so any that stays shuts the face, and limits the growth by assumption. A lack of deposition by the precursor alone, or a window's upper end, is therefore no sign that it's stable. In the other limit, if its carbon can also become graphite with no barrier, which may be too easy, the precursor alone first goes on depositing at 400 °C in rev-vdW-DF2. Only bare C atoms and chains become graphite, so any other fragments can jam the face, and delay that by over 100 K.", "rev-vdW-DF2": 0.0, "r²SCAN+rVV10": 0.0, "optB88-vdW": 0.0, "RPBE": 0.0}, {"member": "Al(CH3CH(CH2)CH3)3", "note": "The precursor's carbon has no sink in the model's main runs, so any that stays shuts the face, and limits the growth by assumption. A lack of deposition by the precursor alone, or a window's upper end, is therefore no sign that it's stable. In the other limit, if its carbon can also become graphite with no barrier, which may be too easy, the precursor alone first goes on depositing at 400 °C in rev-vdW-DF2. Only bare C atoms and chains become graphite, so any other fragments can jam the face, and delay that by over 100 K.", "rev-vdW-DF2": 0.0, "r²SCAN+rVV10": 0.0, "optB88-vdW": 0.0, "RPBE": 0.0}, {"member": "Al(N(CH3)2)3 and then H2", "note": "The precursor's carbon has no sink in the model's main runs, so any that stays shuts the face, and limits the growth by assumption. A lack of deposition by the precursor alone, or a window's upper end, is therefore no sign that it's stable. In the other limit, if its carbon can also become graphite with no barrier, which may be too easy, the precursor alone first goes on depositing at 400 °C in rev-vdW-DF2. Only bare C atoms and chains become graphite, so any other fragments can jam the face, and delay that by over 100 K. Growth counts as self-limited at 525 to 600 °C in r²SCAN+rVV10, but may not be saturated, since at up to 100 K less the deposit rises steeply with a longer dose. At 200 °C in r²SCAN+rVV10 the cycles don't settle, but swing, and their mean is given. Such swings need the model's uniform layer, and may not be real.", "rev-vdW-DF2": 0.0, "r²SCAN+rVV10": 0.0, "optB88-vdW": 0.0, "RPBE": 0.0}, {"member": "AlCl3 and then H2", "note": "The precursor's carbon has no sink in the model's main runs, so any that stays shuts the face, and limits the growth by assumption. A lack of deposition by the precursor alone, or a window's upper end, is therefore no sign that it's stable. In the other limit, if its carbon can also become graphite with no barrier, which may be too easy, the precursor alone first goes on depositing at 400 °C in rev-vdW-DF2. Only bare C atoms and chains become graphite, so any other fragments can jam the face, and delay that by over 100 K.", "rev-vdW-DF2": 0.0, "r²SCAN+rVV10": 50.0, "optB88-vdW": 0.0, "RPBE": 0.0}, {"member": "AlH(CH3)2", "note": "The precursor's carbon has no sink in the model's main runs, so any that stays shuts the face, and limits the growth by assumption. A lack of deposition by the precursor alone, or a window's upper end, is therefore no sign that it's stable. In the other limit, if its carbon can also become graphite with no barrier, which may be too easy, the precursor alone first goes on depositing at 400 °C in rev-vdW-DF2. Only bare C atoms and chains become graphite, so any other fragments can jam the face, and delay that by over 100 K. Near or below the simulated amounts of Al(CH3)*, DFT's layers rebuild the face or react, so their saturation is unsure, and a real face may go on reacting.", "rev-vdW-DF2": 0.0, "r²SCAN+rVV10": 0.0, "optB88-vdW": 0.0, "RPBE": 0.0}, {"member": "AlH3(N(CH3)3)", "note": "The precursor's carbon has no sink in the model's main runs, so any that stays shuts the face, and limits the growth by assumption. A lack of deposition by the precursor alone, or a window's upper end, is therefore no sign that it's stable. In the other limit, if its carbon can also become graphite with no barrier, which may be too easy, the precursor alone first goes on depositing at 400 °C in rev-vdW-DF2. Only bare C atoms and chains become graphite, so any other fragments can jam the face, and delay that by over 100 K.", "rev-vdW-DF2": 0.0, "r²SCAN+rVV10": 0.0, "optB88-vdW": 0.0, "RPBE": 0.0}, {"member": "AlI3 and then H2", "note": "With shared crowding, 50 K. The precursor's own deposition leaves 100 K of rev-vdW-DF2's window if its carbon can also become graphite with no barrier. At 350 °C rev-vdW-DF2 favours solid C after Ni(CH2CHCH2)Cp, by 0.77 eV an atom; and C after AlI3, by 0.74 eV an atom. The model keeps such atoms on top, for another dose to remove, so a real film may be less pure, or that solid. The precursor's carbon has no sink in the model's main runs, so any that stays shuts the face, and limits the growth by assumption. A lack of deposition by the precursor alone, or a window's upper end, is therefore no sign that it's stable. In the other limit, if its carbon can also become graphite with no barrier, which may be too easy, the precursor alone first goes on depositing at 400 °C in rev-vdW-DF2. Only bare C atoms and chains become graphite, so any other fragments can jam the face, and delay that by over 100 K.", "rev-vdW-DF2": 125.0, "r²SCAN+rVV10": 75.0, "optB88-vdW": 75.0, "RPBE": 0.0}], "agreement": {"margin": 25.0, "all methods but RPBE": {"on_each_member's_sign": {"agree": 1, "disagree": 0, "too_close_to_tell": 9}, "on_each_pair's_order": {"agree": 8, "disagree": 0, "too_close_to_tell": 37}}, "all methods": {"on_each_member's_sign": {"agree": 0, "disagree": 0, "too_close_to_tell": 10}, "on_each_pair's_order": {"agree": 0, "disagree": 0, "too_close_to_tell": 45}}, "r²SCAN+rVV10 against rev-vdW-DF2": {"on_each_member's_sign": {"agree": 1, "disagree": 0, "too_close_to_tell": 9}, "on_each_pair's_order": {"agree": 8, "disagree": 0, "too_close_to_tell": 37}, "mean_difference": 0.0, "mean_absolute_difference_as_percent_of_the_mean_size": null, "mean_absolute_difference_in_changes_between_members_as_percent_of_their_mean_size": null}, "optB88-vdW against rev-vdW-DF2": {"on_each_member's_sign": {"agree": 1, "disagree": 0, "too_close_to_tell": 9}, "on_each_pair's_order": {"agree": 9, "disagree": 0, "too_close_to_tell": 36}, "mean_difference": -5.0, "mean_absolute_difference_as_percent_of_the_mean_size": null, "mean_absolute_difference_in_changes_between_members_as_percent_of_their_mean_size": null}, "RPBE against rev-vdW-DF2": {"on_each_member's_sign": {"agree": 0, "disagree": 0, "too_close_to_tell": 10}, "on_each_pair's_order": {"agree": 0, "disagree": 0, "too_close_to_tell": 45}, "mean_difference": -12.5, "mean_absolute_difference_as_percent_of_the_mean_size": null, "mean_absolute_difference_in_changes_between_members_as_percent_of_their_mean_size": null}}}]}